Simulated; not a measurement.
{"material": "Fd-3m Ca₂Nb₂O₇(110) on I-42d CuGaS₂(110)", "family": "junctions of semiconductors and insulators", "design": {"substrate": "CuGaS2", "film": "Ca2Nb2O7", "fit": 1}, "method": "One abrupt interface between two stoichiometric slabs in vacuum, at 0 K, with the film strained to the substrate. Indices are on the axes of each space group's standard setting. Each crystal was relaxed beforehand in r²SCAN+rVV10 in VASP. The learned potential PET-MAD ranked its faces and endings, and with D3 chose the arrangement, and but for magnetic metals and some other magnets set the film's thinning and inner displacements and each slab's far face, which DFT holds as they are. r²SCAN+rVV10 in our DFT code (PAW, 480 eV, dipole correction) relaxed up to 6 Å on each side of the interface, and the same atoms of each slab alone, for up to three pairs of endings. The values are those of the pair with the highest work of separation less the cost of its two cuts, which is the potential's less what the bare slabs gain in DFT. Band edges are those of the unstrained bulk crystals in HSE06, plus any spin–orbit shift from r²SCAN in VASP, lined up by the atoms' potentials in each slab's middle, and followed to the interface along any field there.", "check_against_measurements": {"summary": "The valence offsets were compared with published measurements on 103 pairs, whatever face was measured, and the conduction offsets on 40, many of them derived from measured gaps. They were 0.91 and 0.93 eV off (root mean square). Half of the valence offsets were within 0.38 eV, but 19 missed by over 1 eV, and the worst by 3.9 eV. Sorted afterwards, those with a face that is said to be made neutral by a partly filled plane, or with a warning of a field, did no better than predicting no change, and those with a gap of over 6 eV were about 1.2 eV off. The work and the dipole are unchecked. About a fifth of the library was added after this comparison: most of its magnets, ordered alloys and semimetals, every crystal of over 24 atoms, and those with Pr, Nd or a noble gas.", "properties": {"valence offset": {"bar": "missed, with a mean error in a change of 0.92 eV, against a bar of 0.35 and 1.76 for predicting no change", "least_change_taken_as_resolved": "0.95 eV"}, "conduction offset": {"bar": "missed, with a mean error in a change of 0.70 eV, against a bar of 0.35 and 1.42 for predicting no change", "least_change_taken_as_resolved": "0.95 eV"}}}, "known_limit": "Our DFT code often warns that a k-mesh, which is shifted off Γ, lacks the crystal's symmetry. For 107 bulk crystals with that warning, the HSE06 gaps were within 0.1 eV of VASP's. Its effect on the slabs is untested.", "warnings": ["Nothing tests how far the two crystals would react in time, or whether this interface could be grown. Other faces, endings or oxygen contents can give very different values."], "caution": "Some of these results are doubtful; see the notes after them.", "substrate": {"formula": "CuGaS2", "space_group": "I-42d", "lattice_lengths_A": [5.306, 5.306, 10.462], "face": "(110)", "cells_in_the_ending": 1, "outer_planes_before_relaxing": "CuGaS₂, CuGaS₂ at 1.9 Å", "on_the_relaxed_bare_face": "each element's outermost atom lies at a depth of 0.0 Å for S, 0.8 Å for Cu and 0.8 Å for Ga", "hse06_gap_eV": 2.18, "r2scan_rvv10_gap_without_spin_orbit_coupling_eV": 1.28, "spin_orbit_coupling_included": true, "bare_ionisation_energy_eV": 6.03, "bare_electron_affinity_eV": 3.84}, "film": {"formula": "Ca2Nb2O7", "space_group": "Fd-3m", "lattice_lengths_A": [10.415, 10.415, 10.415], "face": "(110)", "cells_in_the_ending": 1, "outer_planes_before_relaxing": "O₂, CaNb at 0.4 Å, O₂ at 0.8 Å, Ca₂Nb₂O₆ at 2.3 Å (the cut goes through a plane of O₄, and leaves it partly filled, with O₂)", "on_the_relaxed_bare_face": "each element's outermost atom lies at a depth of 0.0 Å for O, 0.5 Å for Nb and 0.6 Å for Ca", "note": "The lattice lengths are the unstrained crystal's, and the bare levels the strained film's.", "hse06_gap_eV": 2.93, "r2scan_rvv10_gap_without_spin_orbit_coupling_eV": 2.0, "spin_orbit_coupling_included": true, "bare_ionisation_energy_eV": 6.29, "bare_electron_affinity_eV": 3.36}, "fit": "1 cell of Ca₂Nb₂O₇(110) on 2 of CuGaS₂(110), with [1-10] along [1-10], in 78.5 Å² and 206 atoms; the film is strained by +1.9% and +0.4% in the plane and −0.5% along its normal", "values": {"valence_offset_eV": -1.27, "conduction_offset_eV": -0.52, "work_of_separation_J_per_m2": 0.7, "shortest_distance_across_A": 1.89, "interface_dipole_eV": -1.01, "alignment": "staggered (type II), with the lower conduction edge in Ca₂Nb₂O₇ and the higher valence edge in CuGaS₂"}, "standard_errors": {}, "definitions": {"valence_offset_eV": "The film's valence edge less the substrate's.", "conduction_offset_eV": "The film's conduction edge less the substrate's.", "work_of_separation_J_per_m2": "The energy to part the interface into two relaxed slabs, with the film still strained.", "shortest_distance_across_A": "The shortest distance between an atom of the substrate and one of the film.", "interface_dipole_eV": "How far joining raises the film's levels against the substrate's, from where a common vacuum level puts them."}, "search": ["the learned potential PET-MAD, with D3's dispersion, relaxed 32 placings, and has a work of separation of 0.73 J/m² for this one", "CuGaS₂ ends, before relaxing and in one cell of its face, in CuGaS₂, CuGaS₂ at 1.9 Å", "Ca₂Nb₂O₇ ends, before relaxing and in one cell of its face, in O₂, CaNb at 0.4 Å, O₂ at 0.8 Å, Ca₂Nb₂O₆ at 2.3 Å (the cut goes through a plane of O₄, and leaves it partly filled, with O₂)"], "other_endings": [], "bonding": "shortest distance across 1.89 Å (O–Ga, the film's atom first); contacts within 1.17 times their covalent radii and 0.7 Å of both atoms' shortest: O–Ga 1.3 per nm² at 1.89 Å, O–Cu 1.3 per nm² at 2.17 Å, Nb–S 1.3 per nm² at 2.68 Å, Ca–S 1.3 per nm² at 2.87 Å", "structure": {"cell_A": [[4.373, 6.097, 0.0], [-8.502, 6.097, 0.0], [0.0, 0.0, 56.0]], "symbols": "S Cu Ga S S Cu Ga S S Cu Ga S S Cu Ga S S Cu Ga S S Cu Ga S S Cu Ga S S Cu Ga S S Cu Ga S S Cu Ga S S Cu Ga S S Cu Ga S S Cu Ga S S Cu Ga S S Cu Ga S S Cu Ga S S Cu Ga S S Cu Ga S S Cu Ga S S Cu Ga S S Cu Ga S S Cu Ga S S Cu Ga S S Cu Ga S O O Ca Nb O O Ca Ca Nb Nb O O O O O O O O O O Ca Ca Nb Nb O O O O Ca Ca Nb Nb O O O O O O O O O O Ca Ca Nb Nb O O O O Ca Ca Nb Nb O O O O O O O O O O Ca Ca Nb Nb O O O O Ca Ca Nb Nb O O O O O O O O O O Ca Ca Nb Nb O O O O Ca Ca Nb Nb O O O O O O O O Ca Nb O O", "substrate_atoms": 96, "positions_from_the_learned_potential_A": [[-1.05, 5.41, 7.43], [-1.37, 3.24, 7.95], [-5.57, 6.47, 7.95], [-5.25, 8.43, 7.1], [0.09, 2.28, 9.33], [-6.15, 8.97, 9.12], [-2.13, 6.09, 9.3], [2.2, 5.25, 9.3], [-5.24, 8.38, 11.17], [-5.29, 6.09, 11.16], [-1.01, 3.06, 11.18], [-1.02, 5.35, 11.18], [2.22, 5.34, 13.05], [0.0, 0.0, 13.05], [2.19, 3.05, 13.05], [0.03, 2.29, 13.05], [-1.0, 5.33, 14.93], [-1.03, 3.05, 14.93], [-5.28, 6.1, 14.93], [-5.25, 8.39, 14.93], [0.03, 2.29, 16.8], [2.19, 3.05, 16.8], [0.0, 0.0, 16.8], [2.22, 5.33, 16.81], [-5.25, 8.38, 18.68], [-5.28, 6.1, 18.68], [-1.03, 3.05, 18.68], [-1.0, 5.34, 18.68], [2.22, 5.34, 20.55], [0.0, 0.0, 20.56], [2.19, 3.05, 20.56], [0.03, 2.29, 20.56], [-1.0, 5.33, 22.43], [-3.1, 9.15, 22.43], [-5.28, 6.1, 22.43], [-5.25, 8.39, 22.43], [0.02, 2.29, 24.3], [2.17, 3.08, 24.28], [-0.0, 0.01, 24.31], [2.21, 5.35, 24.34], [-5.35, 8.35, 26.16], [-5.29, 6.03, 26.15], [-3.25, 9.16, 26.1], [-0.85, 5.3, 26.12], [2.21, 5.23, 28.44], [4.21, 6.12, 27.99], [2.07, 3.05, 28.09], [-0.09, 2.3, 28.16], [-7.49, 5.41, 7.43], [-3.43, 9.33, 7.95], [0.86, 6.47, 7.95], [-3.19, 2.34, 7.1], [-1.98, 8.38, 9.33], [0.29, 8.97, 9.12], [4.31, 6.09, 9.3], [-4.24, 5.25, 9.3], [-3.17, 2.29, 11.17], [1.14, 6.09, 11.16], [-3.08, 9.16, 11.18], [-3.08, 11.44, 11.18], [-4.22, 5.34, 13.05], [-2.06, 6.1, 13.05], [-4.25, 3.05, 13.05], [-2.04, 8.38, 13.05], [-3.07, 11.43, 14.93], [-3.1, 9.15, 14.93], [1.15, 6.1, 14.93], [-3.19, 2.29, 14.93], [-2.03, 8.39, 16.8], [-4.25, 3.05, 16.8], [-2.06, 6.1, 16.8], [-4.22, 5.33, 16.81], [1.18, 8.38, 18.68], [1.15, 6.1, 18.68], [-3.1, 9.15, 18.68], [-7.44, 5.34, 18.68], [-4.22, 5.34, 20.55], [-2.06, 6.1, 20.56], [-4.25, 3.05, 20.56], [-2.04, 8.38, 20.56], [-3.07, 11.43, 22.43], [-1.03, 3.05, 22.43], [1.15, 6.1, 22.43], [-3.19, 2.29, 22.43], [-2.05, 8.38, 24.3], [0.12, 9.11, 24.39], [-2.03, 6.09, 24.32], [-4.19, 5.31, 24.27], [1.25, 8.26, 26.19], [1.4, 5.91, 26.46], [-0.97, 3.01, 26.25], [-3.1, 11.44, 26.19], [-4.18, 5.47, 28.05], [-2.26, 6.32, 27.46], [-4.5, 3.42, 27.38], [-2.03, 8.47, 27.93], [-5.58, 8.28, 48.86], [-7.28, 5.82, 48.9], [-3.42, 9.42, 48.28], [-5.69, 6.53, 48.37], [-5.15, 4.45, 48.08], [-3.55, 6.75, 48.07], [-0.36, 0.35, 46.58], [1.84, 3.46, 46.64], [-4.71, 3.56, 46.5], [-2.58, 6.44, 46.48], [-4.42, 10.21, 46.59], [-0.07, 2.49, 46.38], [-2.95, 4.55, 46.49], [-1.74, 8.31, 46.8], [-6.15, 6.83, 46.57], [1.62, 5.9, 46.63], [-5.49, 4.51, 45.12], [0.68, 8.36, 45.41], [-0.99, 6.04, 45.43], [-3.73, 6.94, 45.11], [-1.4, 3.38, 44.87], [-3.56, 9.56, 44.64], [-5.79, 6.59, 44.68], [0.94, 6.44, 45.05], [-5.83, 8.42, 44.35], [1.05, 4.53, 44.36], [2.74, 6.85, 44.35], [-7.55, 6.04, 44.35], [-2.44, 6.48, 42.94], [-4.65, 3.46, 42.96], [1.64, 3.42, 42.93], [3.95, 6.35, 42.86], [-2.49, 4.2, 42.94], [-2.41, 8.75, 42.94], [-5.02, 10.62, 42.94], [0.11, 2.33, 42.94], [0.19, 6.89, 42.95], [-5.08, 6.06, 42.95], [1.0, 4.56, 41.53], [-5.89, 8.41, 41.54], [-7.55, 6.09, 41.53], [2.67, 6.89, 41.53], [-3.5, 9.51, 41.11], [-1.46, 3.4, 41.1], [0.69, 6.55, 41.12], [-5.6, 6.54, 41.16], [0.55, 8.42, 40.68], [-5.43, 4.56, 40.7], [-3.76, 6.89, 40.69], [-1.14, 6.09, 40.69], [-0.37, 0.38, 39.28], [1.79, 3.46, 39.3], [-0.43, 9.52, 39.27], [-2.49, 6.35, 39.19], [-4.56, 10.3, 39.28], [-0.34, 2.66, 39.28], [-2.95, 4.53, 39.27], [-1.95, 8.43, 39.28], [-6.25, 6.89, 39.29], [1.36, 6.06, 39.29], [-5.44, 4.56, 37.86], [0.55, 8.41, 37.88], [-1.12, 6.09, 37.87], [-3.77, 6.89, 37.87], [-1.43, 3.41, 37.45], [-3.52, 9.5, 37.44], [-5.75, 6.55, 37.46], [0.84, 6.54, 37.5], [-5.88, 8.42, 37.02], [1.0, 4.56, 37.03], [2.68, 6.89, 37.03], [-7.57, 6.09, 37.03], [-2.27, 6.45, 35.69], [-4.57, 3.36, 35.73], [1.63, 3.43, 35.67], [3.88, 6.37, 35.61], [-2.44, 4.18, 35.58], [-2.35, 8.73, 35.67], [-5.0, 10.61, 35.64], [0.15, 2.29, 35.66], [0.28, 6.84, 35.62], [-5.1, 6.06, 35.61], [1.04, 4.51, 34.21], [-5.87, 8.43, 34.2], [-7.56, 6.05, 34.2], [2.73, 6.89, 34.22], [-3.54, 9.55, 33.97], [-1.39, 3.38, 33.66], [0.86, 6.4, 33.57], [-5.78, 6.59, 33.92], [0.67, 8.35, 33.23], [-5.49, 4.48, 33.52], [-3.71, 6.97, 33.52], [-1.02, 6.0, 33.21], [-0.39, 0.34, 31.91], [1.83, 3.5, 32.0], [-4.68, 3.56, 32.18], [-2.61, 6.49, 32.15], [-4.41, 10.19, 32.0], [-0.06, 2.47, 32.17], [-2.97, 4.56, 32.06], [-1.7, 8.27, 31.87], [-6.06, 6.76, 31.95], [1.61, 5.91, 31.99], [-5.31, 4.38, 30.59], [-3.59, 6.84, 30.61], [-3.29, 9.41, 30.35], [-5.66, 6.36, 30.13], [-5.61, 8.18, 29.46], [-7.33, 5.81, 29.61]], "relaxed_positions_A": [[-1.05, 5.41, 7.43], [-1.37, 3.24, 7.95], [-5.57, 6.47, 7.95], [-5.25, 8.43, 7.1], [0.09, 2.28, 9.33], [-6.15, 8.97, 9.12], [-2.13, 6.09, 9.3], [2.2, 5.25, 9.3], [-5.24, 8.38, 11.17], [-5.29, 6.09, 11.16], [-1.01, 3.06, 11.18], [-1.02, 5.35, 11.18], [2.22, 5.34, 13.05], [0.0, 0.0, 13.05], [2.19, 3.05, 13.05], [0.03, 2.29, 13.05], [-1.0, 5.33, 14.93], [-1.03, 3.05, 14.93], [-5.28, 6.1, 14.93], [-5.25, 8.39, 14.93], [0.03, 2.29, 16.8], [2.19, 3.05, 16.8], [0.0, 0.0, 16.8], [2.22, 5.33, 16.81], [-5.25, 8.38, 18.68], [-5.28, 6.1, 18.68], [-1.03, 3.05, 18.68], [-1.0, 5.34, 18.68], [2.22, 5.34, 20.55], [0.0, 0.0, 20.56], [2.19, 3.05, 20.56], [0.03, 2.29, 20.56], [-1.0, 5.33, 22.43], [-3.1, 9.15, 22.43], [-5.28, 6.1, 22.43], [-5.25, 8.39, 22.43], [0.02, 2.3, 24.3], [2.16, 3.08, 24.28], [-0.01, 0.02, 24.3], [2.21, 5.36, 24.34], [-5.36, 8.35, 26.16], [-5.29, 6.04, 26.16], [-3.26, 9.16, 26.1], [-0.87, 5.32, 26.13], [2.21, 5.25, 28.44], [4.21, 6.13, 27.96], [2.06, 3.06, 28.07], [-0.09, 2.31, 28.15], [-7.49, 5.41, 7.43], [-3.43, 9.33, 7.95], [0.86, 6.47, 7.95], [-3.19, 2.34, 7.1], [-1.98, 8.38, 9.33], [0.29, 8.97, 9.12], [4.31, 6.09, 9.3], [-4.24, 5.25, 9.3], [-3.17, 2.29, 11.17], [1.14, 6.09, 11.16], [-3.08, 9.16, 11.18], [-3.08, 11.44, 11.18], [-4.22, 5.34, 13.05], [-2.06, 6.1, 13.05], [-4.25, 3.05, 13.05], [-2.04, 8.38, 13.05], [-3.07, 11.43, 14.93], [-3.1, 9.15, 14.93], [1.15, 6.1, 14.93], [-3.19, 2.29, 14.93], [-2.03, 8.39, 16.8], [-4.25, 3.05, 16.8], [-2.06, 6.1, 16.8], [-4.22, 5.33, 16.81], [1.18, 8.38, 18.68], [1.15, 6.1, 18.68], [-3.1, 9.15, 18.68], [-7.44, 5.34, 18.68], [-4.22, 5.34, 20.55], [-2.06, 6.1, 20.56], [-4.25, 3.05, 20.56], [-2.04, 8.38, 20.56], [-3.07, 11.43, 22.43], [-1.03, 3.05, 22.43], [1.15, 6.1, 22.43], [-3.19, 2.29, 22.43], [-2.05, 8.39, 24.3], [0.12, 9.11, 24.36], [-2.03, 6.09, 24.31], [-4.19, 5.31, 24.29], [1.24, 8.28, 26.18], [1.37, 5.94, 26.45], [-0.98, 3.02, 26.24], [-3.1, 11.44, 26.18], [-4.19, 5.48, 28.07], [-2.26, 6.31, 27.49], [-4.51, 3.42, 27.4], [-2.04, 8.46, 27.95], [-5.57, 8.28, 48.87], [-7.27, 5.81, 48.91], [-3.41, 9.41, 48.29], [-5.68, 6.52, 48.38], [-5.14, 4.45, 48.1], [-3.54, 6.74, 48.08], [-0.36, 0.34, 46.59], [1.84, 3.46, 46.65], [-4.7, 3.56, 46.52], [-2.58, 6.43, 46.49], [-4.41, 10.2, 46.6], [-0.07, 2.48, 46.39], [-2.94, 4.54, 46.51], [-1.73, 8.3, 46.81], [-6.15, 6.82, 46.58], [1.63, 5.89, 46.64], [-5.48, 4.5, 45.14], [0.68, 8.35, 45.42], [-0.98, 6.03, 45.44], [-3.72, 6.93, 45.12], [-1.39, 3.37, 44.88], [-3.55, 9.56, 44.66], [-5.79, 6.58, 44.69], [0.95, 6.43, 45.06], [-5.82, 8.42, 44.36], [1.06, 4.52, 44.37], [2.75, 6.85, 44.36], [-7.54, 6.03, 44.37], [-2.43, 6.47, 42.95], [-4.64, 3.45, 42.97], [1.65, 3.41, 42.95], [3.95, 6.34, 42.87], [-2.49, 4.19, 42.95], [-2.4, 8.75, 42.95], [-5.01, 10.62, 42.95], [0.12, 2.32, 42.96], [0.2, 6.88, 42.96], [-5.07, 6.06, 42.96], [1.01, 4.55, 41.54], [-5.88, 8.41, 41.55], [-7.55, 6.08, 41.55], [2.67, 6.88, 41.54], [-3.49, 9.5, 41.12], [-1.45, 3.4, 41.11], [0.69, 6.54, 41.13], [-5.59, 6.53, 41.17], [0.56, 8.41, 40.7], [-5.43, 4.55, 40.71], [-3.75, 6.88, 40.7], [-1.13, 6.08, 40.7], [-0.37, 0.38, 39.29], [1.8, 3.45, 39.31], [-0.42, 9.51, 39.28], [-2.48, 6.34, 39.21], [-4.55, 10.29, 39.29], [-0.33, 2.65, 39.29], [-2.94, 4.52, 39.28], [-1.95, 8.42, 39.29], [-6.24, 6.88, 39.3], [1.37, 6.06, 39.3], [-5.43, 4.55, 37.88], [0.56, 8.41, 37.89], [-1.11, 6.08, 37.88], [-3.76, 6.88, 37.88], [-1.43, 3.4, 37.46], [-3.52, 9.49, 37.45], [-5.74, 6.54, 37.47], [0.85, 6.53, 37.51], [-5.88, 8.41, 37.03], [1.01, 4.55, 37.05], [2.69, 6.88, 37.04], [-7.57, 6.08, 37.04], [-2.26, 6.45, 35.69], [-4.57, 3.36, 35.73], [1.63, 3.43, 35.67], [3.9, 6.37, 35.61], [-2.44, 4.18, 35.61], [-2.35, 8.72, 35.68], [-5.0, 10.61, 35.65], [0.15, 2.28, 35.67], [0.28, 6.83, 35.64], [-5.11, 6.07, 35.62], [1.04, 4.51, 34.23], [-5.86, 8.42, 34.21], [-7.56, 6.04, 34.2], [2.72, 6.88, 34.24], [-3.53, 9.54, 33.97], [-1.39, 3.37, 33.68], [0.85, 6.42, 33.57], [-5.78, 6.59, 33.91], [0.67, 8.35, 33.26], [-5.48, 4.47, 33.53], [-3.71, 6.95, 33.53], [-1.02, 5.98, 33.25], [-0.39, 0.33, 31.88], [1.83, 3.49, 32.01], [-4.68, 3.55, 32.18], [-2.6, 6.48, 32.15], [-4.41, 10.18, 32.01], [-0.05, 2.44, 32.21], [-2.98, 4.55, 32.07], [-1.69, 8.25, 31.88], [-6.04, 6.75, 31.96], [1.6, 5.91, 32.0], [-5.32, 4.38, 30.61], [-3.6, 6.85, 30.63], [-3.3, 9.41, 30.35], [-5.68, 6.37, 30.11], [-5.62, 8.17, 29.46], [-7.35, 5.81, 29.65]], "largest_force_eV_per_A": 0.077}, "notes_on_the_results": {"warnings": ["The slab of Ca₂Nb₂O₇ carries a field, by which its levels are put 0.30 eV lower at the interface than in its middle. The values are less sure for that.", "Ca₂Nb₂O₇'s bare levels, and so the dipole, are those of its partly filled plane, and may be far from a real surface's. So may the line-up, where the crystals hardly bond."]}, "run_times": ["structure search with the learned potential PET-MAD and D3 (206 atoms): 646 s on 16 vCPUs (AMD EPYC).", "r²SCAN+rVV10 potentials and edges of a bulk crystal in our DFT code, 2 runs (8 to 22 atoms): 7 to 12 s each on 16 vCPUs (AMD EPYC).", "HSE06 band edges of a bulk crystal in our DFT code (8 atoms): 11 s on 16 vCPUs (AMD EPYC).", "HSE06 band edges of a bulk crystal in our DFT code (22 atoms): 11 s on 60 vCPUs (AMD EPYC).", "r²SCAN+rVV10 relaxation of a slab in our DFT code, 3 runs (96 to 206 atoms): 59 to 611 s each on 16 vCPUs (AMD EPYC).", "r²SCAN+rVV10 single point of a slab in our DFT code, 3 runs (96 to 206 atoms): 52 to 343 s each on 16 vCPUs (AMD EPYC)."]}